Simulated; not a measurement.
{"film": "amorphous Ga–Zn oxide (Ga:Zn = 5:1)", "defect": "an added N₂ molecule", "method": "Plane-wave PAW DFT in our DFT code, at the one k-point (¼, ¼, ¼) and at the film's own fixed lattice. r²SCAN found the structures, with the middle of a smooth cutoff at 330 eV in the searches and then at 540 eV. HSE06, DD-PBE0 and HISS are single points at those structures, at 510 eV. DD-PBE0 has 1/ε∞ = 0.309 of exact exchange, by the film's calculated ε∞, and HISS is a double range-separated hybrid. An even number of electrons was relaxed without spin, and then tested for a lower magnetic state in r²SCAN, but not in the hybrids. \"HSE06, relaxed\" is no single point, but has each structure converged again in HSE06. At each charge DFT relaxed starting structures about the site. Where a first round of those gave a form of the wanted sort, with an even number of electrons, a learned potential proposed more. The lowest form of that sort was taken, which needn't be the lowest in the cell. Where hops were searched, it then settled, step by step, into any lower minimum that it reaches with its charge kept, either over less than 0.2 eV or, if that minimum is no hop away, by a way no higher than its lowest hop. The film wasn't annealed about it. Only whole, neutral N₂ was searched. The first starts lay within about 3.5 Å of the chosen O, and were followed wherever they relaxed to. No dispersion correction was added, which would lower a molecule's energy in the film. Its turning and rattling are treated as harmonic vibrations, which is crude in a wide void. A formation energy counts from the free molecule at rest. A site that has no such form, as one that traps nothing, has no value. Two sites that lead to one form count once. Each quantity is over the sites that have it in all the methods shown, if there are at least four, and a method that lacks over a fifth of its sites isn't shown. Any groups are by the metals about the defect's anion, or for a level or a filling about the O that was taken out.", "film's_making": "The film is modelled by 8 cubic, periodic and stoichiometric cells of 174 atoms, with no surface and no hydrogen of their own. A learned potential cooled each from a melt, at 10 K/ps from 1,900 to 700 K, at no pressure. r²SCAN relaxed the cells to zero pressure, though a cube keeps a shear stress of about 1 GPa, and aged them: it put a vacancy (neutral, and +2) or a proton at each O, or a hydride beside each metal atom, relaxed, undid that and relaxed again, and kept any form that was over 0.04 eV lower with no O–O or metal–metal bond. A wider search can still find lower ones. A sputtered or ALD film isn't made so, and its structure may differ.", "known_errors": {"levels": "At 30 sites of ten such defects in three compositions, r²SCAN's search was repeated with up to twice the starts and other random shakes. Of their 55 forms, 51 kept their energy within 0.05 eV. The other four differed by 0.3 to 0.5 eV (20 to 35% of r²SCAN's mean gap), two each way, so a search can miss a lower form. In cells four times as large, relaxed again in r²SCAN at the lower cutoff and with no new search, 55 formation energies moved by 0.13 eV, and 39 levels by 0.12 (root mean squares; both about 9% of that gap). Those of charged added O, of two holes and of two trapped electrons moved by up to 0.5. At the same structures, 16 r²SCAN levels differed in VASP by 0.04 eV, and 47 formation energies by 0.08 (root mean squares; 3 and 6% of that gap)."}, "lab_check": {"levels": "No energy or level of this defect in an amorphous film was compared with a measurement, so those and their trends with composition are unchecked."}, "density_g/cm³": 5.2, "sites": "8 in 8 cells, each an O that was chosen beside its cell's widest void", "of_which_are_in_a_lower_form_of_their_cell,_to_which_the_defect_led,_and_needn't_be_typical": 1, "of_which_had_their_hops_searched,_and_so_could_settle_lower": 8, "mean_gap_eV": {"r²SCAN": 2.22, "HSE06": 3.43, "DD-PBE0": 4.74, "HISS": 4.41, "HSE06, relaxed": 3.47}, "the formation energy at charge 0, in eV": {"sites": 8, "mean": {"r²SCAN": 1.01, "HSE06": 1.38, "DD-PBE0": 1.32, "HISS": 1.23, "HSE06, relaxed": 1.38}, "standard_deviation": {"r²SCAN": 0.35, "HSE06": 0.35, "DD-PBE0": 0.35, "HISS": 0.34, "HSE06, relaxed": 0.35}, "least": {"r²SCAN": 0.54, "HSE06": 0.88, "DD-PBE0": 0.83, "HISS": 0.76, "HSE06, relaxed": 0.88}, "most": {"r²SCAN": 1.7, "HSE06": 2.05, "DD-PBE0": 1.97, "HISS": 1.83, "HSE06, relaxed": 2.05}}}